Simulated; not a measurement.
{"property": "local vibrational modes of a defect", "host": "bixbyite Y₂O₃", "formula": "Y2O3", "defect": "Hf on a site of Y paired with Si on a site of Y", "symbol": "Hf_Y–Si_Y", "charge": "0", "space_group_of_the_host": "Ia-3", "series": ["Local modes of Si on a site of Y paired with another defect, in bixbyite Y₂O₃", "Local modes of Hf_Y–Si_Y in bixbyite Y₂O₃, by charge", "Local modes of Hf_Y–Si_Y(0) across hosts"], "method": "Every value is calculated by DFT, and not measured, in the plane-wave PAW program VASP 6.6.1, and is in the meta-GGA r²SCAN unless it's under another method's name. The cell has 80 sites, on the lattice of r²SCAN in our DFT code, with one mean-value k-point, a cutoff of 500 eV and the PAW files Hf_sv_GW, O_GW_new, Si and Y_sv. Each run began with a rough one in PBEsol. The form and spin that it starts from were the lowest at this charge in HSE06, in a search of many sites, shapes and spins in our DFT code, on an earlier build, in which this charge is stable for some Fermi levels. That leaves out states whose carrier spreads into the host's bands. Such a search misses a lower form in about 4% of cases. r²SCAN relaxed that start, and moved the light atom (Si#1) by ±0.02 Å along three axes. The other force constants began as the perfect supercell's in r²SCAN, with guessed springs for new bonds. Those that a local mode needs were then calculated, by further moves along it, until at least 95% of it lay along calculated moves. That analysis is by our own code. To compare methods, the screened hybrid HSE06 and the GGAs PBEsol and RPBE were each set to relax the defect in that cell, and to move it there along the highest of those modes, up to three (only the highest of a degenerate set), allowing for a small change in their shape. All keep that one lattice. Each method's own would change its values. There is no dispersion term, spin–orbit coupling, temperature or zero-point expansion of the lattice.", "lab_check": "For modes of heavier atoms, r²SCAN passed a check against 45 measured lines in semiconductors, with none in an oxide. It found no mode for one. Its harmonic values of the rest were 2.0% off on average and 9% at worst, and its changes between defects in one host were 8% off, with the right sign in 269 of the 270 that were over 3%. HSE06 was about 2% off, and PBEsol and RPBE 3 to 4% too low. Over both H and heavier atoms, 45 isotope shifts were 4.6% off. Most of the measured lines were read in abstracts, reviews and tables, and no mode in a gap of the host's bands was among them.", "known_error": "In 95 defects in oxides, nitrides and other crystals with wide gaps, a cell of about twice this size changed local modes by 0.5% on average and 2.6% at most, but for one that relaxed otherwise. A 2×2×2 k-mesh changed those of about 120 defects by 0.2% on average and 3% at most. Harder PAW files at 950 eV changed 115 defects' modes by 0.5% on average and 7% at most. Moving every atom changed three defects' by at most 0.2%. A mode near a band's edge can count as local in one cell and not in another, and one can be missed if it's weakly localised, above all in a gap, or if it lies mostly on a displaced neighbour. Under 1,000 cm⁻¹ HSE06's values, which come from its forces, are now and then rough. ", "definitions": "A local mode here lies outside the perfect crystal's phonon bands (over 1% above their top, or in a gap and 2.5% clear of them), and has at least 30% of its kinetic energy on the light atoms and their neighbours. The defect's other atoms may have modes of their own, which are given apart, and only where they were calculated and lie over 2% above the bands. The point group is that of the atoms within about 3 Å of the defect, to 0.05 Å. Modes that it makes degenerate are given as one, at their mean, since the cell's shape and its k-points can split them, and can lower the point group too. Wavenumbers are harmonic unless they're called anharmonic, and are for each element's commonest isotope. Whether a mode shows in infrared absorption or Raman scattering isn't calculated. A light atom's force constants and own wavenumbers are with every other atom held, along its three principal axes, and aren't lines of a spectrum. Its quartiles are those of the wavenumbers among which its kinetic energy along that axis is shared once all atoms move. Inside the host's bands these are rough, since they rest mostly on the perfect crystal's force constants, and are no sharp lines. A small v is a vacancy.", "structure_in_r²SCAN": {"shape": "One Si lies between the sites, with 3 O at 1.70 to 1.71 Å and 3 Y at 2.91 to 3.02 Å. One Hf lies on a 6-fold site of Y, with 6 O at 2.03 to 2.22 Å. A 6-fold site of Y is empty, 1.36 Å from the Si and 3.53 Å from the Hf. Those two atoms are 4.79 Å apart.", "point_group": "C1", "atoms_Å": {"Si#1": "0.000 0.000 0.000", "O#2": "0.393 0.452 -1.589", "O#3": "-1.643 0.400 0.197", "O#4": "0.609 -1.545 0.392", "Y#5": "2.011 2.023 -0.556", "Y#6": "-0.883 2.014 1.965", "Y#7": "1.934 -0.465 2.269", "Hf#8": "-1.062 -3.260 -3.340"}, "largest_force_left_eV/Å": 0.009}, "electrons_in_r²SCAN": {"net_spin_μB": 0, "least_gap_within_one_spin_at_the_k_point_eV": 2.73, "energies_of_other_net_spins_above_it_unrelaxed_eV": {"2 μB": 2.77}}, "top_of_the_host's_phonon_bands_in_r²SCAN": "619 cm⁻¹, from the force constants of a perfect cell of 160 sites. Those lack the long-range field of the longest longitudinal optical waves, which may lie higher, or in a gap. Without that field a gap among the optical bands can also close, and a mode in it then isn't listed.", "local_modes": [{"r²SCAN_wavenumber_cm⁻¹": 758, "degeneracy": 1, "lies": "22% above the host's phonon bands", "shares_of_its_kinetic_energy": {"Si#1": 0.4, "O#3": 0.34, "O#4": 0.15}, "moves_for_a_longest_of_1": {"Si#1": "0.65 -0.49 0.12", "O#2": "0.00 0.09 -0.21", "O#3": "-0.98 0.16 0.07", "O#4": "-0.20 0.64 -0.08"}, "changes_of_bonds_with_those_moves": {"Si#1–O#2": 0.31, "Si#1–O#3": 1.73, "Si#1–O#4": -1.37, "Si#1–Y#6": 0.46, "Si#1–Y#7": -0.6}, "direction_of_Si#1's_move": "11° from a ⟨110⟩ direction", "isotopes_in_r²SCAN": [{"change": "³⁰Si in place of ²⁸Si at Si#1", "wavenumber_cm⁻¹": 748, "shift_cm⁻¹": -9.9}, {"change": "¹⁸O in place of ¹⁶O at O#3", "wavenumber_cm⁻¹": 745, "shift_cm⁻¹": -12.6}], "by_method_cm⁻¹": {"r²SCAN": 758, "HSE06": 762, "PBEsol": 723, "RPBE": 736}, "methods'_range_as_%_of_their_mean": 5.2}, {"r²SCAN_wavenumber_cm⁻¹": 754, "degeneracy": 1, "lies": "22% above the host's phonon bands", "motion": "It mainly stretches O#2–Si#1.", "shares_of_its_kinetic_energy": {"O#2": 0.55, "Si#1": 0.35, "O#3": 0.03}, "moves_for_a_longest_of_1": {"Si#1": "-0.23 -0.13 0.55", "O#2": "0.22 0.16 -0.96", "O#3": "0.21 0.00 -0.05", "O#4": "0.01 0.07 -0.05"}, "changes_of_bonds_with_those_moves": {"Si#1–O#2": 1.6, "Si#1–O#3": -0.46, "Si#1–O#4": -0.24, "Si#1–Y#5": 0.36, "Si#1–Y#6": -0.36, "Si#1–Y#7": -0.3}, "direction_of_Si#1's_move": "26° from a ⟨100⟩ direction", "isotopes_in_r²SCAN": [{"change": "³⁰Si in place of ²⁸Si at Si#1", "wavenumber_cm⁻¹": 746, "shift_cm⁻¹": -8.9}, {"change": "¹⁸O in place of ¹⁶O at O#2", "wavenumber_cm⁻¹": 733, "shift_cm⁻¹": -21.7}], "by_method_cm⁻¹": {"r²SCAN": 754, "HSE06": 760, "PBEsol": 719, "RPBE": 733}, "methods'_range_as_%_of_their_mean": 5.5}, {"r²SCAN_wavenumber_cm⁻¹": 705, "degeneracy": 1, "lies": "14% above the host's phonon bands", "shares_of_its_kinetic_energy": {"O#4": 0.4, "O#3": 0.24, "Si#1": 0.21, "O#2": 0.06}, "moves_for_a_longest_of_1": {"Si#1": "0.24 0.48 0.08", "O#2": "0.08 0.00 -0.38", "O#3": "-0.77 0.02 0.07", "O#4": "0.19 -0.98 0.09"}, "changes_of_bonds_with_those_moves": {"Si#1–O#2": 0.27, "Si#1–O#3": 0.87, "Si#1–O#4": 1.31, "Si#1–Y#5": -0.53, "Si#1–Y#6": -0.34, "Si#1–Y#7": -0.16}, "direction_of_Si#1's_move": "20° from a ⟨110⟩ direction", "isotopes_in_r²SCAN": [{"change": "³⁰Si in place of ²⁸Si at Si#1", "wavenumber_cm⁻¹": 700, "shift_cm⁻¹": -4.9}], "by_method_cm⁻¹": {"r²SCAN": 705, "HSE06": 710, "PBEsol": 671, "RPBE": 686}, "methods'_range_as_%_of_their_mean": 5.6}], "light_atoms_in_r²SCAN": [{"atom": "Si#1", "neighbours_Å": {"O#2": 1.698, "O#3": 1.702, "O#4": 1.706, "Y#5": 2.906, "Y#6": 2.95, "Y#7": 3.018}, "principal_axes": [{"axis": "0.78 -0.63 0.00", "force_constant_eV/Å²": 30.7, "own_wavenumber_cm⁻¹": 546, "quartiles_cm⁻¹": [250, 430, 760]}, {"axis": "0.31 0.37 -0.87", "force_constant_eV/Å²": 27.9, "own_wavenumber_cm⁻¹": 521, "quartiles_cm⁻¹": [240, 380, 750]}, {"axis": "-0.55 -0.68 -0.48", "force_constant_eV/Å²": 21.6, "own_wavenumber_cm⁻¹": 458, "quartiles_cm⁻¹": [260, 410, 550]}]}], "bonds_by_method_Å": {"mean from Si#1 to O#2, O#3 and O#4": {"r²SCAN": 1.702, "HSE06": 1.7, "PBEsol": 1.718, "RPBE": 1.716}}, "host_crystal": {"primitive_cell_Å": ["5.3045 5.3045 5.3045", "5.3045 -5.3045 -5.3045", "-5.3045 5.3045 -5.3045"], "supercell_matrices": {"80 sites": [[1, 0, 1], [0, 1, 1], [-1, -1, 0]]}}, "run_times": ["r²SCAN relaxation, force constants and local modes, in VASP, in the small cell (80 atoms): 2,980 s on 16 vCPUs (AMD EPYC).", "HSE06 relaxation and displacements, in VASP, in the small cell (80 atoms): 4,248 s on 32 vCPUs (Intel Xeon).", "PBEsol relaxation and displacements, in VASP, in the small cell (80 atoms): 804 s on 16 vCPUs (Intel Xeon).", "RPBE relaxation and displacements, in VASP, in the small cell (80 atoms): 826 s on 16 vCPUs (Intel Xeon).", "r²SCAN single point at another spin, in VASP, in the small cell (80 atoms): 373 s on 16 vCPUs (AMD EPYC)."]}